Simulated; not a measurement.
{"series": "Guests at the Σ3 (111)[1-10] symmetric tilt boundary of Nb (bcc)", "what_changes": "the guest", "about": "These values are gathered from the members' own records, and the series may have further members that aren't given here. A pair of members is compared in the methods that have both. The methods disagree on it if two put it in opposite orders, each by more than any stated margin, and it's otherwise too close to tell if one is within that margin. Signs are counted likewise. A percentage is null where the mean size is within the margin. Agreement between methods doesn't show that they're right.", "quantities": [{"quantity": "segregation energy, in eV: the guest's lowest form at the boundary less its lowest in the bulk, so negative where it's bound", "methods_and_checks": [{"for": ["C"], "about": "r²SCAN relaxations, from a learned potential's search, with the other methods as single points on those structures, scaled to their own lattices. They're at 0 K, with one guest in a small periodic cell. In our tests on 14 cases in metals, twice the area moved the lowest segregation energy by 0.04 eV on average (6% of the mean size, and at most 0.20 eV), and the change in the work of separation by 0.05 eV on average (5% of the mean size, and at most 0.39 eV). Harder searches on other potentials found a form over 0.05 eV lower, in the bulk or at the boundary, in none of 40 random cases, and on the faces in 1 of 40. This sort missed its lab check, of segregation energies in metals. Differences between guests' enthalpies in one metal were off by 0.43 eV, or 139% of their measured size. The median of three of our higher-energy boundaries stood for a polycrystal. Ours is the lowest site's energy at 0 K, while a measurement is made hot, and averages over many sites."}, {"for": ["Co"], "about": "r²SCAN relaxations, from a learned potential's search, with the other methods as single points on those structures, scaled to their own lattices. They're at 0 K, with one guest in a small periodic cell. In our tests on 14 cases in metals, twice the area moved the lowest segregation energy by 0.04 eV on average (6% of the mean size, and at most 0.20 eV), and the change in the work of separation by 0.05 eV on average (5% of the mean size, and at most 0.39 eV). Harder searches on other potentials found a form over 0.05 eV lower, in the bulk or at the boundary, in none of 40 random cases, and on the faces in 1 of 40. This sort missed its lab check, of segregation energies in metals. Differences between guests' enthalpies in one metal were off by 0.43 eV, or 139% of their measured size. The median of three of our higher-energy boundaries stood for a polycrystal. Ours is the lowest site's energy at 0 K, while a measurement is made hot, and averages over many sites."}], "members": [{"member": "C", "r²SCAN": -0.54, "PBEsol": -0.57, "RPBE": -0.5}, {"member": "Co", "r²SCAN": -0.99, "PBEsol": -1.08, "RPBE": -1.0}], "agreement": {"margin": 0.05, "PBEsol against r²SCAN": {"on_each_member's_sign": {"agree": 2, "disagree": 0}, "on_each_pair's_order": {"agree": 1, "disagree": 0}, "mean_difference": -0.06, "mean_absolute_difference_as_percent_of_the_mean_size": 7.8, "mean_absolute_difference_in_changes_between_members_as_percent_of_their_mean_size": 13.3}, "RPBE against r²SCAN": {"on_each_member's_sign": {"agree": 2, "disagree": 0}, "on_each_pair's_order": {"agree": 1, "disagree": 0}, "mean_difference": 0.015, "mean_absolute_difference_as_percent_of_the_mean_size": 3.3, "mean_absolute_difference_in_changes_between_members_as_percent_of_their_mean_size": 11.1}}}, {"quantity": "change in the ideal work of separation, in eV for each guest, when the boundary is parted into two free faces, with the guest in its lowest form on or just under either face", "methods_and_checks": [{"for": ["C"], "about": "r²SCAN relaxations, from a learned potential's search, with the other methods as single points on those structures, scaled to their own lattices. They're at 0 K, with one guest in a small periodic cell. In our tests on 14 cases in metals, twice the area moved the lowest segregation energy by 0.04 eV on average (6% of the mean size, and at most 0.20 eV), and the change in the work of separation by 0.05 eV on average (5% of the mean size, and at most 0.39 eV). Harder searches on other potentials found a form over 0.05 eV lower, in the bulk or at the boundary, in none of 40 random cases, and on the faces in 1 of 40. This sort passed its lab check, of the sign of a guest's effect on cohesion in metals. Most of those measurements are loose, and the size of the change is unchecked."}, {"for": ["Co"], "about": "r²SCAN relaxations, from a learned potential's search, with the other methods as single points on those structures, scaled to their own lattices. They're at 0 K, with one guest in a small periodic cell. In our tests on 14 cases in metals, twice the area moved the lowest segregation energy by 0.04 eV on average (6% of the mean size, and at most 0.20 eV), and the change in the work of separation by 0.05 eV on average (5% of the mean size, and at most 0.39 eV). Harder searches on other potentials found a form over 0.05 eV lower, in the bulk or at the boundary, in none of 40 random cases, and on the faces in 1 of 40. This sort passed its lab check, of the sign of a guest's effect on cohesion in metals. Most of those measurements are loose, and the size of the change is unchecked."}], "members": [{"member": "C", "note": "In r²SCAN, on the faces, the cell without the guest is magnetic, which may be an artefact.", "r²SCAN": 0.55, "PBEsol": 0.6, "RPBE": 0.57}, {"member": "Co", "note": "In r²SCAN, on the faces, the cell without the guest is magnetic, which may be an artefact.", "r²SCAN": 0.41, "PBEsol": 0.64, "RPBE": 0.51}], "agreement": {"margin": 0.05, "PBEsol against r²SCAN": {"on_each_member's_sign": {"agree": 2, "disagree": 0}, "on_each_pair's_order": {"agree": 0, "disagree": 0, "too_close_to_tell": 1}, "mean_difference": 0.14, "mean_absolute_difference_as_percent_of_the_mean_size": 29.2, "mean_absolute_difference_in_changes_between_members_as_percent_of_their_mean_size": 128.6}, "RPBE against r²SCAN": {"on_each_member's_sign": {"agree": 2, "disagree": 0}, "on_each_pair's_order": {"agree": 1, "disagree": 0}, "mean_difference": 0.06, "mean_absolute_difference_as_percent_of_the_mean_size": 12.5, "mean_absolute_difference_in_changes_between_members_as_percent_of_their_mean_size": 57.1}}}]}